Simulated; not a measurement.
{"subject": "a clean grain boundary", "material": "NiAl (CsCl type)", "boundary": "Σ5 (210)[001] symmetric tilt boundary", "method": "Plane-wave PAW DFT in our DFT code, at 0 K, without vibrations or spin–orbit coupling. The cell is a periodic bicrystal of 44 atoms, with two equivalent boundaries about 14 Å apart. r²SCAN relaxed its atoms (to 0.01 eV/Å, from a shaken start in place of the program's test for saddles) and its third vector, with the other two held at r²SCAN's bulk lattice. The boundary's energy is the bicrystal's excess over the perfect crystal, on the same k-points in the plane. The work of separation is the energy to part one boundary into two faces in the same repeat, so it has no plastic work and no larger reconstruction. The faces are as the cut leaves them, and may keep part of the boundary. r²SCAN relaxed the faces on a coarser mesh, and their energy is on the bicrystal's. The values in PBEsol and RPBE are single points on r²SCAN's structures, scaled evenly to each method's own bulk volume. The bicrystal's mesh has 192 k-points, a Gaussian smearing of 0.15 eV is extrapolated to none, and the smooth cutoff's middle is 480 eV in r²SCAN, 450 eV in PBEsol and 450 eV in RPBE. The search for lower electronic states was on for these energies.", "search": "Potentials only proposed the structures. 932 trials, many with annealing, varied the grains' slide and the boundary's number of atoms, in repeats of up to 5 coincidence cells, at the crystal's own composition. Most ran on the learned potential NEP89, and the learned potential PET-MAD ranked the best. The first two searches, which were independent, ended on the same energy. r²SCAN relaxed 5 candidates, and this is the lowest that ended soundly, or the simplest within 0.003 J/m² plus 0.7% of it. The cut is the weakest that the potential found among 23 flat and wavy ones.", "lab_check": "Our energies of conducting compounds' boundaries have no lab check, as we found no usable measurement.", "our_tests": "These are of samples from all our crystals. Of 62 boundaries searched again, about three times as long and from other seeds, 4 fell by 3 to 5% in energy and no other by over 1%. In 30, grains 1.7 times as thick changed the energy by 1.3% on average (at most 6.5%), and the excess volume by 0.03 Å (10% of its mean). Relaxing 13 again, with no symmetry and the program's own tolerances and test for saddles, left 12 within 0.5%, while one grain of the other transformed. On six, VASP's r²SCAN was within 3% of our DFT code's in the work of separation, and in the energy within 4%, or 0.003 J/m² for a twin of 0.02.", "doubts": ["Its work of separation is an upper bound, as a larger repeat or a further search may find a weaker cut."], "geometry": {"relation": "The upper grain is the lower one turned by 180° about the boundary's normal.", "disorientation_deg": 36.9, "lower_grain's_directions": {"x": "[001]", "y": "[1-20]"}, "r²SCAN_lattice_constants_A": [2.864, 2.864, 2.864], "in_series": ["symmetric tilt about [001], at 53.1° (the tilt angle, which is 0° on (100))", "symmetric tilt about [11-2], at 101.5° (the tilt angle, which is 0° on (1-10))", "the misorientation of the (310) twin, on other planes through [001], at 45.0° (the plane's inclination to (310))"]}, "boundary_energy_J_m2": {"r²SCAN": 1.189, "PBEsol": 1.079, "RPBE": 0.974}, "work_of_separation_J_m2": {"r²SCAN": 3.28, "PBEsol": 3.47, "RPBE": 2.67}, "agreement": "The methods agree on the sign of the boundary's energy, and span 18% of r²SCAN's value. The methods agree on the sign of the work of separation, and span 24% of r²SCAN's value.", "r²SCAN_form": {"about": "A bond joins unlike atoms within 3.1 Å, so any between like atoms go uncounted. An atom is disturbed if its nearest shells, of twelve or more atoms, lie, as a root mean square, over a tenth of the shortest bond from their places in either grain. A hole's radius is the distance from its middle to the nearest nucleus. Counts are for one boundary.", "excess_volume_A3_per_A2": 0.34, "repeat_in_coincidence_cells": 1, "repeat's_area_A2": 18.3, "the_boundary's_plane_is": "no mirror or glide plane", "disturbed_atoms_per_nm2": 43.6, "net_bonds_missing_per_nm2": 27.3, "bonds_cut_in_separation_per_nm2": 16.4, "shortest_distances_A": {"bicrystal": {"Al–Al": 2.8, "Al–Ni": 2.37, "Ni–Ni": 2.48}, "bulk": {"Al–Al": 2.86, "Al–Ni": 2.48, "Ni–Ni": 2.86}}, "roomiest_hole's_radius_A": {"bicrystal": 1.98, "bulk": 1.6}}, "r²SCAN_sites": {"about": "The 9 most disturbed of the boundary's unlike sites, and then the bulk's.", "columns": ["element", "height_over_the_boundary_A", "in_each_repeat", "bonds", "shortest_bond_A", "mean_bond_A", "voronoi_volume_A3", "bader_charge_e"], "rows": [["Ni", -0.35, 1, 6, 2.4, 2.47, 12.1, -1.63], ["Al", 0.75, 1, 6, 2.39, 2.47, 13.7, 1.75], ["Ni", 1.6, 1, 6, 2.37, 2.42, 11.3, -1.82], ["Al", -0.75, 1, 6, 2.42, 2.48, 13.6, 1.75], ["Al", 1.89, 1, 7, 2.43, 2.51, 13.3, 1.71], ["Ni", -1.62, 1, 7, 2.39, 2.44, 12.1, -2.21], ["Ni", 2.64, 1, 8, 2.49, 2.5, 12.1, -2.02], ["Al", -2.12, 1, 8, 2.4, 2.46, 11.9, 1.95], ["Al", 3.39, 1, 8, 2.37, 2.46, 11.5, 1.97], ["Ni", "bulk", null, 8, 2.48, 2.48, 11.7, -1.94], ["Al", "bulk", null, 8, 2.48, 2.48, 11.7, 1.94]]}, "r²SCAN_other_forms": [{"repeat_in_coincidence_cells": 2, "boundary_energy_J_m2": 1.313, "excess_volume_A3_per_A2": 0.37}, {"repeat_in_coincidence_cells": 2, "boundary_energy_J_m2": 1.315, "excess_volume_A3_per_A2": 0.41}], "r²SCAN_structure": {"about": "The relaxed bicrystal, in Cartesian Å. One boundary lies at z = 14.42, and the other at about 0.", "cell": [[2.864, 0.0, 0.0], [0.0, 6.404, 0.0], [0.0, 0.0, 28.848]], "atoms": ["Al 0.72 4.40 0.75", "Ni 2.15 6.18 1.60", "Al 0.72 1.72 1.89", "Ni 2.15 3.61 2.64", "Al 0.72 5.54 3.39", "Ni 2.15 1.11 3.92", "Al 0.72 2.99 4.58", "Ni 2.15 4.89 5.26", "Al 0.72 0.43 5.87", "Ni 2.15 2.33 6.49", "Al 0.72 4.27 7.17", "Ni 2.15 6.21 7.81", "Al 0.72 1.73 8.43", "Ni 2.15 3.66 9.09", "Al 0.72 5.57 9.74", "Ni 2.15 1.08 10.37", "Al 0.72 3.01 10.97", "Ni 2.15 4.90 11.68", "Al 0.72 0.43 12.31", "Ni 2.15 2.36 12.81", "Al 0.72 4.18 13.67", "Ni 2.15 6.09 14.08", "Al 2.15 2.01 15.17", "Ni 0.72 0.23 16.03", "Al 2.15 4.68 16.31", "Ni 0.72 2.79 17.06", "Al 2.15 0.86 17.81", "Ni 0.72 5.29 18.35", "Al 2.15 3.41 19.00", "Ni 0.72 1.52 19.69", "Al 2.15 5.98 20.30", "Ni 0.72 4.07 20.91", "Al 2.15 2.14 21.60", "Ni 0.72 0.20 22.23", "Al 2.15 4.68 22.86", "Ni 0.72 2.74 23.52", "Al 2.15 0.84 24.16", "Ni 0.72 5.33 24.80", "Al 2.15 3.40 25.39", "Ni 0.72 1.51 26.11", "Al 2.15 5.97 26.73", "Ni 0.72 4.04 27.23", "Al 2.15 2.23 28.10", "Ni 0.72 0.32 28.50"]}, "run_times": ["search for the boundary's low forms, on the learned potential NEP89 (in LAMMPS) and the learned potential PET-MAD, 2 runs: 439 to 492 s each on 16 vCPUs (AMD EPYC, Intel Xeon).", "r²SCAN relaxation of the bulk, in our DFT code (2 atoms): 13 s on 16 vCPUs (AMD EPYC).", "r²SCAN relaxation of one form of the boundary, with single points of it and of the perfect crystal, in our DFT code, 5 runs (40 to 80 atoms): 68 to 143 s each on 16 vCPUs (AMD EPYC).", "choice of the supercell (176 atoms): 1 s on 16 vCPUs (AMD EPYC).", "r²SCAN relaxation of the boundary's supercell, in our DFT code, 2 runs (176 atoms): 76 to 126 s each on 16 vCPUs (AMD EPYC).", "search for the weakest cut, on the learned potential PET-MAD (44 atoms): 44 s on 16 vCPUs (AMD EPYC).", "r²SCAN relaxation and single point of the cleaved cell, in our DFT code (44 atoms): 348 s on 16 vCPUs (AMD EPYC).", "r²SCAN single points of the bicrystal and the perfect crystal, in our DFT code, 3 runs (44 to 80 atoms): 236 to 417 s each on 16 vCPUs (AMD EPYC).", "PBEsol relaxation of the bulk, in our DFT code (2 atoms): 12 s on 16 vCPUs (AMD EPYC).", "PBEsol single points of the bicrystal and the perfect crystal, in our DFT code (44 atoms): 76 s on 16 vCPUs (AMD EPYC).", "PBEsol single point of the cleaved cell, in our DFT code (44 atoms): 87 s on 16 vCPUs (AMD EPYC).", "RPBE relaxation of the bulk, in our DFT code (2 atoms): 17 s on 16 vCPUs (AMD EPYC).", "RPBE single points of the bicrystal and the perfect crystal, in our DFT code (44 atoms): 100 s on 16 vCPUs (AMD EPYC).", "RPBE single point of the cleaved cell, in our DFT code (44 atoms): 92 s on 16 vCPUs (AMD EPYC)."]}